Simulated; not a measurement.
{"material": "Pnma Sr₃GeO(010) on I4₁/a ZrGeO₄(001)", "family": "junctions of semiconductors and insulators", "design": {"substrate": "ZrGeO4", "film": "Sr3GeO", "fit": 1}, "method": "One abrupt interface between two stoichiometric slabs in vacuum, at 0 K, with the film strained to the substrate. Indices are on the axes of each space group's standard setting. Each crystal was relaxed beforehand in r²SCAN+rVV10 in VASP. The learned potential PET-MAD ranked its faces and endings, and with D3 chose the arrangement, and but for magnetic metals and some other magnets set the film's thinning and inner displacements and each slab's far face, which DFT holds as they are. r²SCAN+rVV10 in our DFT code (PAW, 480 eV, dipole correction) relaxed up to 6 Å on each side of the interface, and the same atoms of each slab alone, for up to three pairs of endings. The values are those of the pair with the highest work of separation less the cost of its two cuts, which is the potential's less what the bare slabs gain in DFT. Band edges are those of the unstrained bulk crystals in HSE06, plus any spin–orbit shift from r²SCAN in VASP, lined up by the atoms' potentials in each slab's middle, and followed to the interface along any field there.", "check_against_measurements": {"summary": "The valence offsets were compared with published measurements on 103 pairs, whatever face was measured, and the conduction offsets on 40, many of them derived from measured gaps. They were 0.91 and 0.93 eV off (root mean square). Half of the valence offsets were within 0.38 eV, but 19 missed by over 1 eV, and the worst by 3.9 eV. Sorted afterwards, those with a face that is said to be made neutral by a partly filled plane, or with a warning of a field, did no better than predicting no change, and those with a gap of over 6 eV were about 1.2 eV off. The work and the dipole are unchecked. About a fifth of the library was added after this comparison: most of its magnets, ordered alloys and semimetals, every crystal of over 24 atoms, and those with Pr, Nd or a noble gas.", "properties": {"valence offset": {"bar": "missed, with a mean error in a change of 0.92 eV, against a bar of 0.35 and 1.76 for predicting no change", "least_change_taken_as_resolved": "0.95 eV"}, "conduction offset": {"bar": "missed, with a mean error in a change of 0.70 eV, against a bar of 0.35 and 1.42 for predicting no change", "least_change_taken_as_resolved": "0.95 eV"}}}, "known_limit": "Our DFT code often warns that a k-mesh, which is shifted off Γ, lacks the crystal's symmetry. For 107 bulk crystals with that warning, the HSE06 gaps were within 0.1 eV of VASP's. Its effect on the slabs is untested.", "warnings": ["Nothing tests how far the two crystals would react in time, or whether this interface could be grown. Other faces, endings or oxygen contents can give very different values."], "caution": "Some of these results are doubtful; see the notes after them.", "substrate": {"formula": "ZrGeO4", "space_group": "I4_1/a", "lattice_lengths_A": [4.869, 4.869, 10.553], "face": "(001)", "cells_in_the_ending": 1, "outer_planes_before_relaxing": "O₂, ZrGe at 0.9 Å, O₂ at 1.7 Å, O₂ at 2.6 Å", "on_the_relaxed_bare_face": "each element's outermost atom lies at a depth of 0.0 Å for O, 0.7 Å for Ge and 1.0 Å for Zr", "hse06_gap_eV": 5.82, "r2scan_rvv10_gap_without_spin_orbit_coupling_eV": 4.63, "spin_orbit_coupling_included": true, "bare_ionisation_energy_eV": 8.81, "bare_electron_affinity_eV": 2.99}, "film": {"formula": "Sr3GeO", "space_group": "Pnma", "lattice_lengths_A": [7.117, 10.069, 7.128], "face": "(010)", "cells_in_the_ending": 1, "outer_planes_before_relaxing": "Sr₂O, Sr₂Ge₂ at 2.5 Å (the cut goes through a plane of Sr₄O₂, and leaves it partly filled, with Sr₂O)", "on_the_relaxed_bare_face": "each element's outermost atom lies at a depth of 0.0 Å for O, 0.2 Å for Sr and 2.4 Å for Ge", "note": "The lattice lengths are the unstrained crystal's, and the bare levels the strained film's.", "hse06_gap_eV": 0.66, "r2scan_rvv10_gap_without_spin_orbit_coupling_eV": 0.51, "spin_orbit_coupling_included": true, "bare_ionisation_energy_eV": 2.17, "bare_electron_affinity_eV": 1.51}, "fit": "1 cell of Sr₃GeO(010) on 2 of ZrGeO₄(001), with [001] along [110], in 47.4 Å² and 134 atoms; the film is strained by −3.2% and −3.4% in the plane and +2.1% along its normal", "values": {"valence_offset_eV": 4.98, "conduction_offset_eV": -0.18, "work_of_separation_J_per_m2": 1.36, "shortest_distance_across_A": 2.04, "interface_dipole_eV": -1.66, "alignment": "straddling (type I), with the lower conduction edge in Sr₃GeO and the higher valence edge in Sr₃GeO"}, "standard_errors": {}, "definitions": {"valence_offset_eV": "The film's valence edge less the substrate's.", "conduction_offset_eV": "The film's conduction edge less the substrate's.", "work_of_separation_J_per_m2": "The energy to part the interface into two relaxed slabs, with the film still strained.", "shortest_distance_across_A": "The shortest distance between an atom of the substrate and one of the film.", "interface_dipole_eV": "How far joining raises the film's levels against the substrate's, from where a common vacuum level puts them."}, "search": ["the learned potential PET-MAD, with D3's dispersion, relaxed 32 placings, and has a work of separation of 1.63 J/m² for this one", "ZrGeO₄ ends, before relaxing and in one cell of its face, in O₂, ZrGe at 0.9 Å, O₂ at 1.7 Å, O₂ at 2.6 Å", "Sr₃GeO ends, before relaxing and in one cell of its face, in Sr₂O, Sr₂Ge₂ at 2.5 Å (the cut goes through a plane of Sr₄O₂, and leaves it partly filled, with Sr₂O)"], "other_endings": [], "bonding": "shortest distance across 2.04 Å (O–Zr, the film's atom first); contacts within 1.17 times their covalent radii and 0.7 Å of both atoms' shortest: O–Zr 2.1 per nm² at 2.04 Å, Sr–O 8.4 per nm² at 2.49–2.64 Å", "structure": {"cell_A": [[4.869, 4.869, 0.0], [-4.869, 4.869, 0.0], [0.0, 0.0, 60.48]], "symbols": "O O Zr Ge O O O O Zr Ge O O O O Zr Ge O O O O Zr Ge O O O O Zr Ge O O O O Zr Ge O O O O Zr Ge O O O O Zr Ge O O O O Zr Ge O O O O Zr Ge O O O O Zr Ge O O O O Zr Ge O O O O Zr Ge O O O O Zr Ge O O O Sr Sr Sr Sr Ge Ge Sr Sr O O Sr Sr Sr Sr Ge Ge Sr Sr O O Sr Sr Sr Sr Ge Ge Sr Sr O O Sr Sr Sr Sr Ge Ge Sr Sr O O Sr Sr Sr Sr Ge Ge Sr Sr O", "substrate_atoms": 84, "positions_from_the_learned_potential_A": [[-1.05, 8.5, 7.87], [1.04, 1.23, 7.87], [2.43, 2.43, 8.84], [-0.0, 9.74, 8.61], [-1.25, 5.75, 9.55], [1.25, 3.98, 9.55], [1.32, 1.59, 10.58], [-1.32, 8.14, 10.58], [2.43, 4.87, 11.39], [-0.0, 7.3, 11.4], [0.84, 3.74, 12.25], [-0.84, 6.0, 12.25], [-3.27, 6.01, 13.17], [3.27, 3.73, 13.17], [0.0, 0.0, 14.04], [2.43, 2.43, 14.04], [1.14, 3.27, 14.91], [-1.14, 6.46, 14.91], [3.73, 4.03, 15.81], [-3.73, 5.71, 15.81], [-0.0, 2.43, 16.68], [-2.43, 4.87, 16.68], [-1.59, 6.17, 17.55], [1.59, 3.57, 17.55], [-0.84, 8.44, 18.45], [0.84, 1.3, 18.45], [2.43, 2.43, 19.32], [0.0, 0.0, 19.32], [-1.3, 5.71, 20.19], [1.3, 4.03, 20.19], [1.3, 1.59, 21.11], [-1.3, 8.14, 21.11], [2.43, 4.87, 21.91], [-0.01, 7.28, 21.95], [0.87, 3.73, 22.85], [-0.87, 6.01, 22.85], [-3.28, 5.97, 23.73], [3.32, 3.78, 23.68], [-4.84, 4.86, 24.41], [2.44, 2.45, 24.48], [1.29, 3.32, 25.44], [-1.22, 6.58, 25.46], [-1.05, 3.63, 7.87], [1.04, 6.1, 7.87], [2.43, 7.3, 8.84], [-0.0, 4.87, 8.61], [3.62, 5.75, 9.55], [-3.62, 3.98, 9.55], [1.32, 6.46, 10.58], [-1.32, 3.28, 10.58], [-2.43, 4.87, 11.39], [-0.0, 2.43, 11.4], [0.84, 8.61, 12.25], [-0.84, 1.13, 12.25], [1.59, 6.01, 13.17], [-1.59, 3.73, 13.17], [0.0, 4.87, 14.04], [2.43, 7.3, 14.04], [1.14, 8.14, 14.91], [-1.14, 1.59, 14.91], [-1.14, 4.03, 15.81], [1.14, 5.71, 15.81], [-0.0, 7.3, 16.68], [2.43, 4.87, 16.68], [3.27, 6.17, 17.55], [-3.27, 3.57, 17.55], [-0.84, 3.57, 18.45], [0.84, 6.17, 18.45], [-2.43, 2.43, 19.32], [0.0, 4.87, 19.32], [3.57, 5.71, 20.19], [-3.57, 4.03, 20.19], [1.31, 6.46, 21.14], [-1.31, 3.28, 21.14], [-2.43, 4.88, 21.9], [0.02, 2.47, 21.95], [0.88, 8.57, 22.81], [-0.86, 1.18, 22.84], [1.52, 6.04, 23.93], [-1.51, 3.66, 23.99], [-0.03, 4.88, 24.74], [2.45, 7.25, 24.78], [1.2, 8.34, 25.58], [3.61, 6.09, 25.62], [0.1, 5.0, 52.61], [0.05, 7.16, 52.34], [2.18, 4.47, 52.43], [0.19, 0.39, 50.18], [-0.67, 4.38, 50.48], [2.27, 6.92, 50.19], [-2.34, 7.23, 50.15], [2.24, 4.53, 47.98], [0.12, 7.24, 48.01], [4.74, 4.86, 47.67], [-0.18, 4.81, 47.57], [-2.58, 5.16, 47.32], [-0.5, 2.41, 47.32], [4.47, 4.56, 45.07], [0.1, 5.09, 45.07], [2.21, 7.39, 45.07], [2.16, 2.47, 45.07], [-0.44, 2.4, 42.81], [-2.6, 5.11, 42.8], [-0.17, 4.84, 42.5], [4.7, 4.84, 42.5], [0.1, 7.27, 42.19], [2.27, 4.57, 42.2], [0.07, 0.25, 39.93], [-0.43, 4.59, 39.92], [2.32, 7.16, 39.93], [-2.5, 7.21, 39.93], [2.27, 4.57, 37.65], [0.11, 7.27, 37.66], [4.7, 4.84, 37.36], [-0.17, 4.84, 37.35], [-2.6, 5.11, 37.06], [-0.44, 2.41, 37.04], [4.47, 4.56, 34.78], [0.1, 5.09, 34.78], [2.21, 7.39, 34.78], [2.16, 2.47, 34.78], [-0.53, 2.43, 32.49], [-2.58, 5.15, 32.49], [-0.18, 4.82, 32.36], [4.72, 4.86, 32.18], [0.07, 7.22, 31.82], [2.21, 4.53, 31.83], [0.18, 0.41, 29.71], [-0.72, 4.35, 29.07], [2.28, 6.97, 29.73], [-2.37, 7.22, 29.7], [2.32, 4.49, 27.31], [0.08, 7.24, 27.47], [0.15, 5.02, 26.83]], "relaxed_positions_A": [[-1.05, 8.5, 7.87], [1.04, 1.23, 7.87], [2.43, 2.43, 8.84], [-0.0, 9.74, 8.61], [-1.25, 5.75, 9.55], [1.25, 3.98, 9.55], [1.32, 1.59, 10.58], [-1.32, 8.14, 10.58], [2.43, 4.87, 11.39], [-0.0, 7.3, 11.4], [0.84, 3.74, 12.25], [-0.84, 6.0, 12.25], [-3.27, 6.01, 13.17], [3.27, 3.73, 13.17], [0.0, 0.0, 14.04], [2.43, 2.43, 14.04], [1.14, 3.27, 14.91], [-1.14, 6.46, 14.91], [3.73, 4.03, 15.81], [-3.73, 5.71, 15.81], [0.0, 2.43, 16.68], [-2.43, 4.87, 16.68], [-1.59, 6.17, 17.55], [1.59, 3.57, 17.55], [-0.84, 8.44, 18.45], [0.84, 1.3, 18.45], [2.43, 2.43, 19.32], [0.0, 0.0, 19.32], [-1.3, 5.71, 20.19], [1.3, 4.03, 20.19], [1.3, 1.58, 21.09], [-1.3, 8.15, 21.08], [2.41, 4.87, 21.97], [-0.02, 7.29, 21.96], [0.87, 3.71, 22.83], [-0.88, 6.0, 22.82], [-3.3, 5.98, 23.73], [3.32, 3.75, 23.66], [-4.85, 4.85, 24.46], [2.43, 2.45, 24.51], [1.31, 3.35, 25.46], [-1.22, 6.54, 25.44], [-1.05, 3.63, 7.87], [1.04, 6.1, 7.87], [2.43, 7.3, 8.84], [-0.0, 4.87, 8.61], [3.62, 5.75, 9.55], [-3.62, 3.98, 9.55], [1.32, 6.46, 10.58], [-1.32, 3.28, 10.58], [-2.43, 4.87, 11.39], [-0.0, 2.43, 11.4], [0.84, 8.61, 12.25], [-0.84, 1.13, 12.25], [1.59, 6.01, 13.17], [-1.59, 3.73, 13.17], [0.0, 4.87, 14.04], [2.43, 7.3, 14.04], [1.14, 8.14, 14.91], [-1.14, 1.59, 14.91], [-1.14, 4.03, 15.81], [1.14, 5.71, 15.81], [0.0, 7.3, 16.68], [2.43, 4.87, 16.68], [3.27, 6.17, 17.55], [-3.27, 3.57, 17.55], [-0.84, 3.57, 18.45], [0.84, 6.17, 18.45], [-2.43, 2.43, 19.32], [0.0, 4.87, 19.32], [3.57, 5.71, 20.19], [-3.57, 4.03, 20.19], [1.29, 6.45, 21.11], [-1.3, 3.28, 21.12], [-2.42, 4.87, 21.96], [0.01, 2.44, 21.96], [0.88, 8.57, 22.79], [-0.87, 1.17, 22.82], [1.51, 6.02, 23.89], [-1.53, 3.67, 23.96], [-0.03, 4.88, 24.8], [2.44, 7.25, 24.77], [1.16, 8.3, 25.54], [3.59, 6.09, 25.58], [0.14, 5.0, 52.56], [0.1, 7.15, 52.29], [2.22, 4.46, 52.38], [0.23, 0.38, 50.14], [-0.63, 4.37, 50.44], [2.31, 6.92, 50.15], [-2.3, 7.22, 50.11], [2.28, 4.52, 47.94], [0.16, 7.23, 47.96], [4.78, 4.85, 47.63], [-0.14, 4.8, 47.53], [-2.54, 5.16, 47.27], [-0.46, 2.4, 47.28], [4.52, 4.55, 45.02], [0.15, 5.08, 45.02], [2.25, 7.38, 45.03], [2.2, 2.46, 45.03], [-0.4, 2.4, 42.76], [-2.56, 5.1, 42.75], [-0.12, 4.83, 42.45], [4.74, 4.83, 42.45], [0.15, 7.26, 42.14], [2.31, 4.56, 42.16], [0.11, 0.24, 39.88], [-0.39, 4.58, 39.88], [2.37, 7.15, 39.88], [-2.45, 7.2, 39.88], [2.31, 4.56, 37.61], [0.15, 7.26, 37.62], [4.75, 4.83, 37.31], [-0.12, 4.83, 37.31], [-2.56, 5.11, 37.01], [-0.39, 2.4, 37.0], [4.52, 4.55, 34.74], [0.15, 5.08, 34.74], [2.25, 7.38, 34.74], [2.2, 2.46, 34.74], [-0.39, 2.42, 32.49], [-2.55, 5.07, 32.5], [-0.15, 4.82, 32.26], [4.76, 4.86, 32.14], [0.04, 7.24, 31.82], [2.26, 4.62, 31.84], [0.25, 0.4, 29.68], [-0.62, 4.36, 29.19], [2.27, 6.99, 29.67], [-2.36, 7.29, 29.68], [2.34, 4.6, 27.38], [0.03, 7.26, 27.49], [0.13, 5.02, 26.82]], "largest_force_eV_per_A": 0.039}, "notes_on_the_results": {"warnings": ["Alone, the slab of Sr₃GeO has states deep in its gap, as a face that isn't fully reconstructed does. Its bare levels, the dipole and the work may therefore be far from a real surface's, and so may the line-up where the crystals hardly bond.", "The joined cell has next to no gap in r²SCAN, so the offsets depend on how the states there are filled."]}, "run_times": ["structure search with the learned potential PET-MAD and D3 (134 atoms): 274 s on 16 vCPUs (AMD EPYC).", "r²SCAN+rVV10 potentials and edges of a bulk crystal in our DFT code, 2 runs (12 to 20 atoms): 6 to 9 s each on 16 vCPUs (AMD EPYC).", "HSE06 band edges of a bulk crystal in our DFT code (12 atoms): 14 s on 16 vCPUs (AMD EPYC).", "HSE06 band edges of a bulk crystal in our DFT code (20 atoms): 9 s on 60 vCPUs (AMD EPYC).", "r²SCAN+rVV10 relaxation of a slab in our DFT code, 2 runs (84 to 134 atoms): 52 to 473 s each on 16 vCPUs (Intel Xeon).", "r²SCAN+rVV10 single point of a slab in our DFT code, 2 runs (84 to 134 atoms): 76 to 231 s each on 16 vCPUs (Intel Xeon).", "r²SCAN+rVV10 relaxation of a slab in our DFT code (50 atoms): 196 s on 16 vCPUs (Intel Xeon).", "r²SCAN+rVV10 single point of a slab in our DFT code (50 atoms): 565 s on 16 vCPUs (Intel Xeon)."]}